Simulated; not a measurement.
{"material": "amorphous Al₄₆Si₃₂Sr₂₂ oxide", "family": "silicate, aluminate and oxynitride glasses", "design": {"Al": 46, "Mg": 0, "Sr": 22, "La": 0, "Y": 0, "Sc": 0, "Ta": 0, "Ti": 0, "nitrogen": 0}, "nominal_atomic_percent": {"Al": 18.04, "Si": 12.55, "Sr": 8.63, "O": 60.78}, "method": "One small cell of this glass, which a learned potential quenched from the melt. r²SCAN in the DFT code relaxed the atoms without spin, in a cell whose volume the potential had set, and HSE06 was run on the result. A gap lies between a cell's highest filled and lowest empty levels at Γ, so tail and defect states count. The formation energy is from the elements' crystals and O₂ and N₂ molecules, with no correction. The quench is many orders of magnitude faster than any real melt's, and the glass has no hydrogen or pores, so a deposited film may be denser or lighter. This composition may crystallise or unmix when it is really melted.", "check_against_measurements": "None of these values has been checked against measurements.", "atoms_in_the_cell": {"Al": 14, "O": 48, "Si": 10, "Sr": 7}, "shows_crystalline_order": false, "formation_energy_ev_per_atom": -3.134, "r2scan_gap_ev": 4.327, "hse06_gap_ev": 5.399, "relaxation": {"converged": true, "steps": 6, "energy_change_ev": -0.083, "largest_force_left_ev_per_angstrom": 0.035}, "structure_from_the_learned_potential": {"cubic_cell_side_angstrom": 10.364, "positions_angstrom": {"Al": [[0.371, 0.867, 9.106], [9.212, 0.359, 7.08], [0.416, 1.759, 1.819], [6.477, 7.09, 1.989], [8.62, 7.282, 7.126], [10.297, 3.18, 6.597], [5.713, 9.99, 3.117], [3.203, 9.83, 9.643], [0.736, 8.648, 6.153], [7.03, 2.494, 6.683], [2.771, 9.832, 2.517], [6.622, 9.675, 6.13], [4.008, 7.672, 1.586], [6.598, 3.237, 0.719]], "O": [[4.935, 6.201, 2.199], [2.369, 9.259, 6.468], [6.787, 9.571, 4.425], [4.94, 10.033, 6.63], [9.248, 10.289, 8.787], [0.91, 4.181, 7.709], [8.373, 9.768, 0.98], [3.169, 3.184, 8.713], [6.661, 5.015, 4.468], [7.413, 8.57, 7.233], [7.179, 4.632, 10.19], [0.756, 7.842, 4.585], [3.385, 9.305, 0.926], [9.912, 9.892, 5.75], [8.528, 6.458, 5.617], [5.508, 6.258, 8.798], [7.778, 6.96, 3.11], [8.267, 6.277, 8.568], [4.433, 7.483, 6.158], [7.679, 1.939, 0.186], [7.508, 0.776, 6.781], [1.538, 5.577, 3.468], [3.472, 6.722, 0.146], [2.741, 7.92, 2.906], [4.059, 0.106, 3.5], [1.374, 0.439, 2.439], [0.551, 3.413, 4.995], [9.164, 1.419, 2.437], [4.48, 3.598, 3.593], [10.279, 7.78, 7.436], [0.283, 7.57, 1.987], [5.533, 8.577, 2.076], [9.289, 4.898, 3.595], [3.169, 4.01, 6.201], [0.906, 3.384, 2.373], [6.824, 3.526, 2.391], [3.86, 8.405, 8.549], [8.562, 3.312, 6.975], [7.055, 7.236, 0.317], [5.711, 2.596, 7.889], [4.969, 2.998, 0.129], [4.313, 0.766, 9.238], [2.951, 5.808, 8.157], [6.315, 2.543, 5.066], [1.537, 9.99, 9.34], [6.52, 0.825, 2.166], [0.345, 1.996, 0.061], [0.15, 1.622, 7.462]], "Si": [[2.546, 4.291, 7.637], [0.431, 4.282, 3.648], [3.867, 8.799, 6.789], [6.095, 3.586, 3.81], [8.085, 5.822, 4.231], [3.962, 6.743, 8.976], [6.97, 6.099, 9.53], [4.568, 2.372, 9.028], [1.239, 7.214, 3.2], [7.976, 0.904, 1.46]], "Sr": [[3.347, 4.318, 1.509], [10.036, 8.279, 10.049], [4.017, 5.779, 4.717], [9.167, 9.22, 3.464], [3.813, 1.817, 5.298], [6.845, 9.878, 9.359], [9.349, 3.82, 9.354]]}}, "structure_relaxed_by_dft": {"cubic_cell_side_angstrom": 10.364, "positions_angstrom": {"Al": [[0.389, 0.908, 9.088], [9.236, 0.348, 7.065], [0.41, 1.764, 1.808], [6.445, 7.063, 2.008], [8.604, 7.264, 7.139], [10.281, 3.215, 6.593], [5.714, 10.003, 3.121], [3.219, 9.847, 9.633], [0.731, 8.609, 6.168], [7.033, 2.492, 6.676], [2.792, 9.868, 2.495], [6.62, 9.678, 6.134], [4.003, 7.667, 1.592], [6.593, 3.208, 0.728]], "O": [[4.902, 6.169, 2.201], [2.368, 9.234, 6.467], [6.791, 9.598, 4.431], [4.927, 10.031, 6.625], [9.292, 10.289, 8.771], [0.896, 4.195, 7.725], [8.433, 9.777, 0.956], [3.16, 3.174, 8.693], [6.679, 4.98, 4.473], [7.418, 8.573, 7.235], [7.155, 4.621, 10.209], [0.752, 7.809, 4.587], [3.415, 9.313, 0.911], [9.919, 9.859, 5.748], [8.533, 6.466, 5.607], [5.467, 6.221, 8.817], [7.751, 6.95, 3.121], [8.22, 6.263, 8.581], [4.453, 7.469, 6.186], [7.712, 1.945, 0.18], [7.527, 0.78, 6.79], [1.568, 5.578, 3.447], [3.444, 6.738, 0.155], [2.743, 7.946, 2.908], [4.063, 0.138, 3.494], [1.386, 0.45, 2.393], [0.547, 3.458, 4.999], [9.166, 1.422, 2.438], [4.479, 3.588, 3.614], [10.272, 7.746, 7.46], [0.295, 7.542, 1.974], [5.516, 8.551, 2.132], [9.306, 4.927, 3.572], [3.156, 4.032, 6.21], [0.911, 3.388, 2.378], [6.815, 3.492, 2.4], [3.848, 8.412, 8.549], [8.545, 3.356, 6.966], [6.992, 7.22, 0.328], [5.708, 2.609, 7.88], [4.964, 2.995, 0.125], [4.321, 0.786, 9.231], [2.911, 5.811, 8.184], [6.31, 2.511, 5.058], [1.559, 10.036, 9.332], [6.527, 0.791, 2.109], [0.343, 2.031, 0.05], [0.146, 1.642, 7.43]], "Si": [[2.53, 4.302, 7.64], [0.438, 4.304, 3.639], [3.877, 8.787, 6.791], [6.091, 3.566, 3.82], [8.087, 5.816, 4.232], [3.94, 6.749, 8.986], [6.93, 6.083, 9.548], [4.571, 2.388, 9.016], [1.255, 7.216, 3.19], [8.0, 0.893, 1.451]], "Sr": [[3.366, 4.292, 1.536], [10.124, 8.312, 10.045], [4.031, 5.785, 4.732], [9.162, 9.195, 3.471], [3.797, 1.812, 5.31], [6.888, 9.902, 9.347], [9.301, 3.819, 9.365]]}}, "run_times": ["a learned potential's quench at 7 K/ps in LAMMPS, 4 melts to a run, 4 runs (398 to 400 atoms): 3,402 to 3,432 s each on 4 vCPUs (AMD EPYC).", "a learned potential's quench of 6 small cells in LAMMPS (79 atoms): 191 s on 4 vCPUs (AMD EPYC).", "r²SCAN relaxation, 6 runs (77 to 79 atoms): 32 to 51 s each on 16 vCPUs (Intel Xeon).", "r²SCAN single point, 6 runs (77 to 79 atoms): 7 to 16 s each on 16 vCPUs (Intel Xeon).", "HSE06 single point, 6 runs (77 to 79 atoms): 16 to 47 s each on 16 vCPUs (Intel Xeon)."]}